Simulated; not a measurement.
{"series": "A film of Hf₀.₅Zr₀.₅O₂, 8 cation planes thick, at the polar bulk's lattice, between Ti-ended TiN(111) electrodes", "what_changes": "the film's phase, on a face of the fluorite's cube", "about": "These values are gathered from the members' own records, and the series may have further members that aren't given here. A pair of members is compared in the methods that have both. The methods disagree on it if two put it in opposite orders, each by more than any stated margin, and it's otherwise too close to tell if one is within that margin. Signs are counted likewise. A percentage is null where the mean size is within the margin. Agreement between methods doesn't show that they're right.", "quantities": [{"quantity": "the mean of the two faces' electron barriers, with HSE06's band edges, in eV", "methods_and_checks": ["Each is a shorted, periodic stack at 0 K, relaxed in r²SCAN+rVV10 in VASP from one domain, with interfaces that the learned potential PET-MAD proposed. The other methods are single points on that structure. The electrodes are strained onto the film, by amounts and in cells that can differ between members. An alloy is one ordered arrangement. A stack with an electrode of pure Fe, Co or Ni has collinear spin, and any other has no spin, even if it's magnetic. A barrier is the distance from the Fermi level to the film's band edge, extrapolated to its outermost cations along the straight line of the electrostatic potential at its middle's atoms, whose slope is the field. In a polar (001) fluorite that line is fitted with a tail from each face, which falls to 31% a plane, so its field is the one that the middle would have without the faces' distortions. The values with HSE06's edges are r²SCAN+rVV10's, moved by HSE06's shift of the edge in the film's bulk, so for one bulk their changes are r²SCAN+rVV10's own. These ideal interfaces miss our marks against measured ones, which are rough, oxidised and full of defects. Our 52 barriers with HSE06's edges are a mean of 0.6 eV (28%) off, counting three that we couldn't calculate as wholly wrong, and their changes between electrodes 0.47 eV (94%), with 71% of signs right. In GaN the Fermi level always came out too near the valence band, by up to 1.2 eV. In our own tests, HSE06 in the whole stack differed from its edges alone by a mean of 0.15 eV, and by up to 0.7 (25%). An electrode twice as thick moved two stacks' barriers by up to 0.07 eV (3%), and Quantum ESPRESSO matched VASP's PBEsol barriers to a mean of 0.01 eV (under 1%). Faces of nearly the same energy can have very different barriers, and the search can miss a lower one. Between HfO₂, Hf₀.₅Zr₀.₅O₂ and ZrO₂ on one electrode, beyond the usual shift between those films, 30% of the barriers differed by over 0.25 eV (14% of their mean), and the worst by 2.5 eV, which can reverse the change on switching. So such a difference may come from the face that was found, and not from the film or electrode."], "members": [{"member": "monoclinic (P2₁/c)", "note": "The film is reconstructed at a face, which can move a barrier by several tenths of an eV. It has doubts on spin.", "HSE06's edges on r²SCAN+rVV10's line-up": 0.91}, {"member": "polar (Pca2₁)", "note": "The film is reconstructed at a face, which can move a barrier by several tenths of an eV.", "HSE06's edges on r²SCAN+rVV10's line-up": 1.08}, {"member": "tetragonal (P4₂/nmc)", "HSE06's edges on r²SCAN+rVV10's line-up": 1.05}]}, {"quantity": "the mean of the two faces' electron barriers, in eV", "methods_and_checks": ["Each is a shorted, periodic stack at 0 K, relaxed in r²SCAN+rVV10 in VASP from one domain, with interfaces that the learned potential PET-MAD proposed. The other methods are single points on that structure. The electrodes are strained onto the film, by amounts and in cells that can differ between members. An alloy is one ordered arrangement. A stack with an electrode of pure Fe, Co or Ni has collinear spin, and any other has no spin, even if it's magnetic. A barrier is the distance from the Fermi level to the film's band edge, extrapolated to its outermost cations along the straight line of the electrostatic potential at its middle's atoms, whose slope is the field. In a polar (001) fluorite that line is fitted with a tail from each face, which falls to 31% a plane, so its field is the one that the middle would have without the faces' distortions. These ideal interfaces miss our marks against measured ones, which are rough, oxidised and full of defects. Our 52 barriers with HSE06's edges are a mean of 0.6 eV (28%) off, counting three that we couldn't calculate as wholly wrong, and their changes between electrodes 0.47 eV (94%), with 71% of signs right. In GaN the Fermi level always came out too near the valence band, by up to 1.2 eV. In our own tests, HSE06 in the whole stack differed from its edges alone by a mean of 0.15 eV, and by up to 0.7 (25%). An electrode twice as thick moved two stacks' barriers by up to 0.07 eV (3%), and Quantum ESPRESSO matched VASP's PBEsol barriers to a mean of 0.01 eV (under 1%). Faces of nearly the same energy can have very different barriers, and the search can miss a lower one. Between HfO₂, Hf₀.₅Zr₀.₅O₂ and ZrO₂ on one electrode, beyond the usual shift between those films, 30% of the barriers differed by over 0.25 eV (14% of their mean), and the worst by 2.5 eV, which can reverse the change on switching. So such a difference may come from the face that was found, and not from the film or electrode."], "members": [{"member": "monoclinic (P2₁/c)", "note": "The film is reconstructed at a face, which can move a barrier by several tenths of an eV. It has doubts on spin.", "r²SCAN+rVV10": 0.52, "PBEsol": 0.38, "LDA": 0.36, "RPBE": 0.45, "TASK": 0.75}, {"member": "polar (Pca2₁)", "note": "The film is reconstructed at a face, which can move a barrier by several tenths of an eV.", "r²SCAN+rVV10": 0.66, "PBEsol": 0.55, "LDA": 0.53, "RPBE": 0.57, "TASK": 0.83}, {"member": "tetragonal (P4₂/nmc)", "r²SCAN+rVV10": 0.61, "PBEsol": 0.47, "LDA": 0.44, "RPBE": 0.49, "TASK": 0.75}], "agreement": {"margin": 0.05, "all methods": {"on_each_member's_sign": {"agree": 3, "disagree": 0}, "on_each_pair's_order": {"agree": 1, "disagree": 0, "too_close_to_tell": 2}}, "PBEsol against r²SCAN+rVV10": {"on_each_member's_sign": {"agree": 3, "disagree": 0}, "on_each_pair's_order": {"agree": 2, "disagree": 0, "too_close_to_tell": 1}, "mean_difference": -0.13, "mean_absolute_difference_as_percent_of_the_mean_size": 21.8, "mean_absolute_difference_in_changes_between_members_as_percent_of_their_mean_size": 21.4}, "LDA against r²SCAN+rVV10": {"on_each_member's_sign": {"agree": 3, "disagree": 0}, "on_each_pair's_order": {"agree": 2, "disagree": 0, "too_close_to_tell": 1}, "mean_difference": -0.153, "mean_absolute_difference_as_percent_of_the_mean_size": 25.7, "mean_absolute_difference_in_changes_between_members_as_percent_of_their_mean_size": 28.6}, "RPBE against r²SCAN+rVV10": {"on_each_member's_sign": {"agree": 3, "disagree": 0}, "on_each_pair's_order": {"agree": 1, "disagree": 0, "too_close_to_tell": 2}, "mean_difference": -0.0933, "mean_absolute_difference_as_percent_of_the_mean_size": 15.6, "mean_absolute_difference_in_changes_between_members_as_percent_of_their_mean_size": 35.7}, "TASK against r²SCAN+rVV10": {"on_each_member's_sign": {"agree": 3, "disagree": 0}, "on_each_pair's_order": {"agree": 1, "disagree": 0, "too_close_to_tell": 2}, "mean_difference": 0.18, "mean_absolute_difference_as_percent_of_the_mean_size": 30.2, "mean_absolute_difference_in_changes_between_members_as_percent_of_their_mean_size": 64.3}}}, {"quantity": "the energy over the polar capacitor's, in meV per formula unit", "methods_and_checks": ["Each is a shorted, periodic stack at 0 K, relaxed in r²SCAN+rVV10 in VASP from one domain, with interfaces that the learned potential PET-MAD proposed. The other methods are single points on that structure. The electrodes are strained onto the film, by amounts and in cells that can differ between members. An alloy is one ordered arrangement. A stack with an electrode of pure Fe, Co or Ni has collinear spin, and any other has no spin, even if it's magnetic. These energies have no measured values to be checked against. Faces of nearly the same energy can have very different barriers, and the search can miss a lower one. Between HfO₂, Hf₀.₅Zr₀.₅O₂ and ZrO₂ on one electrode, beyond the usual shift between those films, 30% of the barriers differed by over 0.25 eV (14% of their mean), and the worst by 2.5 eV, which can reverse the change on switching. So such a difference may come from the face that was found, and not from the film or electrode."], "members": [{"member": "monoclinic (P2₁/c)", "note": "The film is reconstructed at a face, which can move a barrier by several tenths of an eV. It has doubts on spin.", "r²SCAN+rVV10": 17.22, "PBEsol": 0.06, "LDA": 19.41, "RPBE": -54.92}, {"member": "tetragonal (P4₂/nmc)", "r²SCAN+rVV10": 30.3, "PBEsol": 32.71, "LDA": 32.56, "RPBE": 32.66}], "agreement": {"margin": 3.0, "all methods": {"on_each_member's_sign": {"agree": 1, "disagree": 1}, "on_each_pair's_order": {"agree": 1, "disagree": 0}}, "PBEsol against r²SCAN+rVV10": {"on_each_member's_sign": {"agree": 1, "disagree": 0, "too_close_to_tell": 1}, "on_each_pair's_order": {"agree": 1, "disagree": 0}, "mean_difference": -7.38, "mean_absolute_difference_as_percent_of_the_mean_size": 41.2, "mean_absolute_difference_in_changes_between_members_as_percent_of_their_mean_size": 149.6}, "LDA against r²SCAN+rVV10": {"on_each_member's_sign": {"agree": 2, "disagree": 0}, "on_each_pair's_order": {"agree": 1, "disagree": 0}, "mean_difference": 2.23, "mean_absolute_difference_as_percent_of_the_mean_size": 9.4, "mean_absolute_difference_in_changes_between_members_as_percent_of_their_mean_size": 0.5}, "RPBE against r²SCAN+rVV10": {"on_each_member's_sign": {"agree": 1, "disagree": 1}, "on_each_pair's_order": {"agree": 1, "disagree": 0}, "mean_difference": -34.9, "mean_absolute_difference_as_percent_of_the_mean_size": 156.8, "mean_absolute_difference_in_changes_between_members_as_percent_of_their_mean_size": 569.6}}}]}